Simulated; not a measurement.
{"property": "segregation of a dopant, solute or vacancy to a planar fault", "host": "IrAl", "host_structure": "B2", "fault": "antiphase boundary on (1 1 0), with a shift of 1/2[1 -1 1]", "guest": "Hf on a site of Al", "series": ["Guests on sites of Al at the antiphase boundary on (1 1 0), with a shift of 1/2[1 -1 1] in B2 IrAl"], "definition": "A segregation energy is that of the cell with the guest at a site, less that with it at the reference, 11.7 Å from the fault's middle. A negative one means that the fault binds the guest. As the clean fault relaxed, its two sides moved 0.7 Å sideways from the ideal structure's.", "method": "r²SCAN, with plane waves and PAW, in a fixed periodic cell of 132 sites, in which the faults lie 23 Å apart and the guest 8.5 Å from its images. The learned potential PET-MAD, which knows no charge, relaxed 15 starts, with the guest or its neighbours pushed off each site. r²SCAN relaxed every atom, from each ideal site, keeping each start's symmetry. The plane waves faded out smoothly about a cutoff of 570 eV, with Gaussian smearing of 0.2 eV, and energies are taken to zero width. It was relaxed on 3×3×1 k-points, and its energy is on 9×8×2. The DFT code's search for lower electronic states ran on each final structure, on the coarser mesh, and included magnetic ones. PBEsol and RPBE repeated the main sites as single points on r²SCAN's structures, at 330 and 330 eV. The structures were scaled by 0.999 for PBEsol and 1.013 for RPBE, which brings the pure host to that functional's own volume. There is no spin–orbit coupling, and no vibration or temperature. Neighbours are listed out to 3.16 Å, or to 1.22 times the nearest one's distance if that is more.", "known_errors": "These segregation energies haven't been checked against measurements. Wider or longer cells, or denser k-meshes, moved the energies of ten substitutional solutes in nonmagnetic elemental metals by 0.005 eV (5%) on average, and at most by 0.02. Larger cells weren't tried in compounds. A search with three times the starts and no symmetry changed one of 13 cases drawn at random, none of them an interstitial, by over 0.01 eV. That was Ni in TiN, by 0.06, which can leave its site in several directions. A metal's expansion is an estimate, corrected by the finer mesh's stress and a guessed stiffness, and can differ by 0.05 Å from its relaxed structure's.", "segregation_energy_on_the_site_nearest_the_fault's_middle_eV": {"r2SCAN": -0.663, "PBEsol": -0.567, "RPBE": -0.543}, "agreement": "The methods agree on the sign. They span 0.12, or 20% of their mean size.", "sites": [{"height_ang": 1.06, "segregation_energy_eV": {"r2SCAN": -0.663, "PBEsol": -0.567, "RPBE": -0.543}, "r2SCAN": {"without_the_guest": {"neighbours_ang": "1 Ir at 2.554, 2 Ir at 2.563, 2 Ir at 2.625, 2 Ir at 2.670, 2 Al at 2.826, 1 Al at 2.950, 2 Al at 2.994, 1 Al at 3.061", "bader_charge_e": 2.23}, "neighbours_ang": "2 Ir at 2.622, 1 Ir at 2.625, 2 Ir at 2.694, 2 Ir at 2.740, 2 Al at 2.888, 1 Al at 3.005, 2 Al at 3.019, 1 Al at 3.082", "move_off_the_site_ang": 0.03, "bader_charge_e": 1.79, "segregation_on_the_coarser_mesh_eV": -0.687}}, {"height_ang": 3.19, "segregation_energy_eV": {"r2SCAN": -0.417, "PBEsol": -0.369, "RPBE": -0.349}, "r2SCAN": {"without_the_guest": {"neighbours_ang": "2 Ir at 2.535, 2 Ir at 2.590, 2 Ir at 2.597, 2 Ir at 2.641, 1 Al at 2.950, 2 Al at 2.994, 1 Al at 2.999, 1 Al at 3.018, 1 Al at 3.061", "bader_charge_e": 2.32}, "neighbours_ang": "2 Ir at 2.625, 4 Ir at 2.654, 2 Ir at 2.713, 1 Al at 2.986, 2 Al at 3.015, 1 Al at 3.027, 1 Al at 3.057, 1 Al at 3.068", "move_off_the_site_ang": 0.01, "bader_charge_e": 1.82, "segregation_on_the_coarser_mesh_eV": -0.45}}, {"height_ang": 5.33, "segregation_energy_eV": {"r2SCAN": -0.15}, "r2SCAN": {"without_the_guest": {"neighbours_ang": "2 Ir at 2.547, 4 Ir at 2.593, 2 Ir at 2.616, 3 Al at 2.993, 1 Al at 2.999, 1 Al at 3.005, 1 Al at 3.018", "bader_charge_e": 2.33}, "neighbours_ang": "2 Ir at 2.623, 4 Ir at 2.653, 2 Ir at 2.683, 2 Al at 3.016, 1 Al at 3.022, 1 Al at 3.032, 1 Al at 3.037, 1 Al at 3.048", "move_off_the_site_ang": 0.0, "bader_charge_e": 1.82, "segregation_on_the_coarser_mesh_eV": -0.17}}, {"height_ang": 9.57, "segregation_energy_eV": {"r2SCAN": -0.011}, "r2SCAN": {"without_the_guest": {"neighbours_ang": "2 Ir at 2.579, 6 Ir at 2.593, 4 Al at 2.994, 2 Al at 3.000", "bader_charge_e": 2.33}, "neighbours_ang": "6 Ir at 2.651, 2 Ir at 2.663, 2 Al at 3.017, 2 Al at 3.026, 2 Al at 3.033", "move_off_the_site_ang": 0.0, "bader_charge_e": 1.81, "segregation_on_the_coarser_mesh_eV": -0.01}}, {"height_ang": 11.69, "role": "the reference", "stands_at_eV": 0.0, "r2SCAN": {"without_the_guest": {"neighbours_ang": "4 Ir at 2.588, 4 Ir at 2.593, 4 Al at 2.993, 2 Al at 2.998", "bader_charge_e": 2.33}, "neighbours_ang": "6 Ir at 2.653, 2 Ir at 2.657, 2 Al at 3.017, 2 Al at 3.026, 2 Al at 3.031", "move_off_the_site_ang": 0.0, "bader_charge_e": 1.81}}], "relaxation_volume_at_the_reference_from_the_cell's_pressure_r2SCAN_ang3": 9.1, "clean_fault_r2SCAN": {"energy_mJ_per_m2": 576, "expansion_along_the_normal_ang": 0.19, "volume_for_each_site_ang3": 13.52}, "perfect_crystal_r2SCAN": {"space_group": "Pm-3m (221)", "unstrained_cell_to_which_the_indices_refer": {"a_ang": 2.994, "b_ang": 2.994, "c_ang": 2.994, "alpha": 90.0, "beta": 90.0, "gamma": 90.0}, "bulk_modulus_at_fixed_shape_and_sites_GPa": 250}, "structures_r2SCAN": {"about": "The atoms are those nearest the guest, in Å from it, with z along the fault's normal.", "cell_ang": [[0.0, 8.467, 0.0], [-8.981, 0.0, 0.0], [-1.497, 0.723, 23.471]], "at_a_height_of_1.06_ang": ["Hf 0.000 0.000 0.000", "Ir -0.001 1.159 -2.349", "Ir -1.549 -2.114 0.123", "Ir 1.552 -2.114 0.121", "Ir -1.540 2.207 0.114", "Ir 1.543 2.205 0.114", "Ir -1.519 -0.056 2.278", "Ir 1.522 -0.055 2.278", "Al 1.541 -0.960 -2.245", "Al -1.543 -0.962 -2.244", "Al 0.001 2.076 2.172", "Al -3.018 0.015 0.028", "Al 3.020 0.016 0.027", "Al 0.002 -2.189 2.169", "Ir -0.001 -3.076 -2.278", "Ir 2.979 1.149 -2.269", "Ir -2.980 1.149 -2.269", "Al 0.002 -4.218 0.028", "Al -3.001 2.061 2.183", "Al 1.499 3.313 -2.194", "Al 3.003 2.062 2.183", "Al -1.501 3.314 -2.194", "Al -3.002 -2.180 2.190", "Al 3.004 -2.180 2.189", "Al 0.001 -0.075 4.317", "Ir -0.001 -0.857 -4.415", "Al 1.514 1.266 -4.348", "Al -1.515 1.266 -4.348"], "at_the_reference": ["Hf 0.000 0.000 0.000", "Ir 1.534 -2.164 0.000", "Ir 1.534 2.164 0.000", "Ir -1.534 -2.164 0.000", "Ir -1.534 2.164 0.000", "Ir 1.532 -0.004 2.170", "Ir -1.532 0.004 -2.170", "Ir -1.533 -0.004 2.170", "Ir 1.533 0.004 -2.170", "Al 3.017 0.000 0.000", "Al -3.017 0.000 0.000", "Al 0.001 -2.131 -2.148", "Al -0.001 2.131 2.148", "Al -0.001 -2.139 2.148", "Al 0.001 2.139 -2.148", "Al 0.000 4.234 0.000", "Al 3.001 2.118 2.138", "Al -3.001 -2.118 -2.138", "Al 3.003 -2.118 -2.138", "Al -3.003 2.118 2.138", "Al 3.001 -2.126 2.138", "Al -3.001 2.126 -2.139", "Al 3.003 2.126 -2.139", "Al -3.003 -2.126 2.139", "Al -0.002 -0.009 4.270", "Al 0.002 0.009 -4.270"]}, "run_times": ["r²SCAN relaxation of the perfect crystal, in the DFT code (2 atoms): 17 s on 8 vCPUs (AMD EPYC).", "a search of a boundary's structures on the learned potential PET-MAD (22 atoms): 32 s on 16 vCPUs (AMD EPYC).", "r²SCAN relaxation of a fault, with single points of it and of the perfect crystal, in the DFT code (22 atoms): 722 s on 16 vCPUs (AMD EPYC).", "a search of a guest's sites and forms on the learned potential PET-MAD (132 atoms): 36 s on 16 vCPUs (Intel Xeon).", "r²SCAN runs of the wide cell without a guest, in the DFT code, 2 runs (132 atoms): 507 to 1,190 s each on 16 vCPUs (Intel Xeon, Intel Xeon 6975P-C).", "r²SCAN relaxation and single point of a guest at one site, in the DFT code, 4 runs (132 atoms): 717 to 1,688 s each on 32 vCPUs (AMD EPYC, AMD EPYC 9755, Intel Xeon).", "r²SCAN relaxation and single point of a guest at one site, in the DFT code (132 atoms): 2,691 s on 16 vCPUs (Intel Xeon 6975P-C).", "PBEsol search for the perfect crystal's volume, in the DFT code (2 atoms): 5 s on 8 vCPUs (AMD EPYC).", "PBEsol single points on r²SCAN's structures, in the DFT code, 3 runs (132 atoms): 407 to 1,104 s each on 16 vCPUs (AMD EPYC, Intel Xeon, Intel Xeon 6975P-C).", "RPBE search for the perfect crystal's volume, in the DFT code (2 atoms): 6 s on 8 vCPUs (AMD EPYC).", "RPBE single points on r²SCAN's structures, in the DFT code, 3 runs (132 atoms): 466 to 1,826 s each on 16 vCPUs (Intel Xeon, Intel Xeon 6975P-C)."]}